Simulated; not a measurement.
{"series": "Wet etching of Si(SiH₃)₃–H by water", "what_changes": "the number of explicit waters", "about": "These values are gathered from the members' own records, and the series may have further members that aren't given here. A pair of members is compared in the methods that have both. The methods disagree on it if two put it in opposite orders, each by more than any stated margin, and it's otherwise too close to tell if one is within that margin. Signs are counted likewise. A percentage is null where the mean size is within the margin. Agreement between methods doesn't show that they're right.", "quantities": [{"quantity": "the free-energy barrier at 25 °C, in kJ/mol, as the largest rise from the separate reactants, their complex or an intermediate", "methods_and_checks": ["Each cluster is a free molecule, whose name gives the bond that breaks after a dash, or as atoms 1 and 2 of its SMILES, and one step's rate isn't a film's etch rate. The functionals' values are def2-TZVPD single points by PySCF 2.15.1, in SMD water unless another continuum is named, on B3LYP-D4's structures, which a learned potential proposed, and with B3LYP-D4's vibrations. Any CCSD(T) is Psi4 1.11's DLPNO, with MP2's correction to the basis limit and ωB97M-V's solvation. The separate reactants are the cluster alone, and the etchant with its waters, each at 1 mol/L but for water, which is pure. Every method's barrier is along the path whose top is the lowest found by ωB97M-V, though it may start from a minimum beside that path, and every method's highest free energy is on that same path, which needn't be the lowest by the other methods. These calculations missed their check against measurements. ωB97M-V's barriers are 13 kJ/mol (17%) off on average for molecules in water, and order 49 of 53 clearly different pairs rightly, but its differences are about as far off as the measured ones are large. Against films' etch rates it's 27 kJ/mol (30%) off for Si, Ge and their compounds, and 44 (54%) too low for metals' oxides. It orders only 24 of 35 clear pairs of films rightly, and wrongly makes nitride faster than silica in dilute HF, and Ge slower than Si in H₂O₂."], "members": [{"member": "no further water molecules", "note": "Direct.", "ωB97M-V": 189.6, "PBE0-D3(BJ)": 182.5, "r²SCAN-D4": 177.0, "LC-ωPBE-D3(BJ)": 195.0, "CCSD(T)": 203.4, "ωB97M-V in C-PCM": 188.3}, {"member": "1 further water molecule", "note": "Direct.", "ωB97M-V": 175.2, "PBE0-D3(BJ)": 163.4, "r²SCAN-D4": 154.4, "LC-ωPBE-D3(BJ)": 181.2, "CCSD(T)": 188.8, "ωB97M-V in C-PCM": 178.8}, {"member": "2 further water molecules", "note": "Direct.", "ωB97M-V": 157.8, "PBE0-D3(BJ)": 142.4, "r²SCAN-D4": 131.6, "LC-ωPBE-D3(BJ)": 163.0, "CCSD(T)": 172.8, "ωB97M-V in C-PCM": 164.1}, {"member": "3 further water molecules", "note": "Associative.", "ωB97M-V": 145.2, "PBE0-D3(BJ)": 131.3, "r²SCAN-D4": 123.5, "LC-ωPBE-D3(BJ)": 146.7, "CCSD(T)": 160.9, "ωB97M-V in C-PCM": 155.5}, {"member": "4 further water molecules", "note": "Associative.", "ωB97M-V": 127.8, "PBE0-D3(BJ)": 119.1, "r²SCAN-D4": 111.1, "LC-ωPBE-D3(BJ)": 127.3, "ωB97M-V in C-PCM": 141.4}, {"member": "6 further water molecules", "note": "Direct.", "ωB97M-V": 141.6, "PBE0-D3(BJ)": 134.0, "r²SCAN-D4": 127.9, "LC-ωPBE-D3(BJ)": 138.5, "ωB97M-V in C-PCM": 155.6}], "agreement": {"margin": 4.0, "all methods": {"on_each_member's_sign": {"agree": 6, "disagree": 0}, "on_each_pair's_order": {"agree": 13, "disagree": 1, "too_close_to_tell": 1}}, "PBE0-D3(BJ) against ωB97M-V": {"on_each_member's_sign": {"agree": 6, "disagree": 0}, "on_each_pair's_order": {"agree": 14, "disagree": 0, "too_close_to_tell": 1}, "mean_difference": -10.7, "mean_absolute_difference_as_percent_of_the_mean_size": 6.9, "mean_absolute_difference_in_changes_between_members_as_percent_of_their_mean_size": 15.0}, "r²SCAN-D4 against ωB97M-V": {"on_each_member's_sign": {"agree": 6, "disagree": 0}, "on_each_pair's_order": {"agree": 13, "disagree": 0, "too_close_to_tell": 2}, "mean_difference": -18.6, "mean_absolute_difference_as_percent_of_the_mean_size": 11.9, "mean_absolute_difference_in_changes_between_members_as_percent_of_their_mean_size": 22.8}, "LC-ωPBE-D3(BJ) against ωB97M-V": {"on_each_member's_sign": {"agree": 6, "disagree": 0}, "on_each_pair's_order": {"agree": 14, "disagree": 0, "too_close_to_tell": 1}, "mean_difference": 2.42, "mean_absolute_difference_as_percent_of_the_mean_size": 2.3, "mean_absolute_difference_in_changes_between_members_as_percent_of_their_mean_size": 15.8}, "ωB97M-V in C-PCM against ωB97M-V": {"on_each_member's_sign": {"agree": 6, "disagree": 0}, "on_each_pair's_order": {"agree": 14, "disagree": 0, "too_close_to_tell": 1}, "mean_difference": 7.75, "mean_absolute_difference_as_percent_of_the_mean_size": 5.2, "mean_absolute_difference_in_changes_between_members_as_percent_of_their_mean_size": 26.2}, "CCSD(T) against ωB97M-V": {"on_each_member's_sign": {"agree": 4, "disagree": 0}, "on_each_pair's_order": {"agree": 6, "disagree": 0}, "mean_difference": 14.5, "mean_absolute_difference_as_percent_of_the_mean_size": 8.7, "mean_absolute_difference_in_changes_between_members_as_percent_of_their_mean_size": 5.0}}}, {"quantity": "the path's highest free energy above the separate reactants at 25 °C, in kJ/mol", "methods_and_checks": ["Each cluster is a free molecule, whose name gives the bond that breaks after a dash, or as atoms 1 and 2 of its SMILES, and one step's rate isn't a film's etch rate. The functionals' values are def2-TZVPD single points by PySCF 2.15.1, in SMD water unless another continuum is named, on B3LYP-D4's structures, which a learned potential proposed, and with B3LYP-D4's vibrations. Any CCSD(T) is Psi4 1.11's DLPNO, with MP2's correction to the basis limit and ωB97M-V's solvation. The separate reactants are the cluster alone, and the etchant with its waters, each at 1 mol/L but for water, which is pure. Every method's barrier is along the path whose top is the lowest found by ωB97M-V, though it may start from a minimum beside that path, and every method's highest free energy is on that same path, which needn't be the lowest by the other methods. These calculations missed their check against measurements. ωB97M-V's barriers are 13 kJ/mol (17%) off on average for molecules in water, and order 49 of 53 clearly different pairs rightly, but its differences are about as far off as the measured ones are large. Against films' etch rates it's 27 kJ/mol (30%) off for Si, Ge and their compounds, and 44 (54%) too low for metals' oxides. It orders only 24 of 35 clear pairs of films rightly, and wrongly makes nitride faster than silica in dilute HF, and Ge slower than Si in H₂O₂."], "members": [{"member": "no further water molecules", "ωB97M-V": 189.6, "PBE0-D3(BJ)": 182.5, "r²SCAN-D4": 177.0, "LC-ωPBE-D3(BJ)": 195.0, "CCSD(T)": 203.4, "ωB97M-V in C-PCM": 188.3}, {"member": "1 further water molecule", "ωB97M-V": 175.2, "PBE0-D3(BJ)": 163.4, "r²SCAN-D4": 154.4, "LC-ωPBE-D3(BJ)": 181.2, "CCSD(T)": 188.8, "ωB97M-V in C-PCM": 178.8}, {"member": "2 further water molecules", "ωB97M-V": 157.8, "PBE0-D3(BJ)": 142.4, "r²SCAN-D4": 131.6, "LC-ωPBE-D3(BJ)": 163.0, "CCSD(T)": 172.8, "ωB97M-V in C-PCM": 164.1}, {"member": "3 further water molecules", "ωB97M-V": 145.2, "PBE0-D3(BJ)": 131.3, "r²SCAN-D4": 123.5, "LC-ωPBE-D3(BJ)": 146.7, "CCSD(T)": 160.9, "ωB97M-V in C-PCM": 155.5}, {"member": "4 further water molecules", "ωB97M-V": 127.8, "PBE0-D3(BJ)": 119.1, "r²SCAN-D4": 111.1, "LC-ωPBE-D3(BJ)": 127.3, "ωB97M-V in C-PCM": 141.4}, {"member": "6 further water molecules", "ωB97M-V": 141.6, "PBE0-D3(BJ)": 134.0, "r²SCAN-D4": 127.9, "LC-ωPBE-D3(BJ)": 138.5, "ωB97M-V in C-PCM": 155.6}], "agreement": {"margin": 4.0, "all methods": {"on_each_member's_sign": {"agree": 6, "disagree": 0}, "on_each_pair's_order": {"agree": 13, "disagree": 1, "too_close_to_tell": 1}}, "PBE0-D3(BJ) against ωB97M-V": {"on_each_member's_sign": {"agree": 6, "disagree": 0}, "on_each_pair's_order": {"agree": 14, "disagree": 0, "too_close_to_tell": 1}, "mean_difference": -10.7, "mean_absolute_difference_as_percent_of_the_mean_size": 6.9, "mean_absolute_difference_in_changes_between_members_as_percent_of_their_mean_size": 15.0}, "r²SCAN-D4 against ωB97M-V": {"on_each_member's_sign": {"agree": 6, "disagree": 0}, "on_each_pair's_order": {"agree": 13, "disagree": 0, "too_close_to_tell": 2}, "mean_difference": -18.6, "mean_absolute_difference_as_percent_of_the_mean_size": 11.9, "mean_absolute_difference_in_changes_between_members_as_percent_of_their_mean_size": 22.8}, "LC-ωPBE-D3(BJ) against ωB97M-V": {"on_each_member's_sign": {"agree": 6, "disagree": 0}, "on_each_pair's_order": {"agree": 14, "disagree": 0, "too_close_to_tell": 1}, "mean_difference": 2.42, "mean_absolute_difference_as_percent_of_the_mean_size": 2.3, "mean_absolute_difference_in_changes_between_members_as_percent_of_their_mean_size": 15.8}, "ωB97M-V in C-PCM against ωB97M-V": {"on_each_member's_sign": {"agree": 6, "disagree": 0}, "on_each_pair's_order": {"agree": 14, "disagree": 0, "too_close_to_tell": 1}, "mean_difference": 7.75, "mean_absolute_difference_as_percent_of_the_mean_size": 5.2, "mean_absolute_difference_in_changes_between_members_as_percent_of_their_mean_size": 26.2}, "CCSD(T) against ωB97M-V": {"on_each_member's_sign": {"agree": 4, "disagree": 0}, "on_each_pair's_order": {"agree": 6, "disagree": 0}, "mean_difference": 14.5, "mean_absolute_difference_as_percent_of_the_mean_size": 8.7, "mean_absolute_difference_in_changes_between_members_as_percent_of_their_mean_size": 5.0}}}]}